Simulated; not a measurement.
{"material": "F-43m SiGe(110) on P6₃/mmc LiO(11-20)", "family": "junctions of semiconductors and insulators", "design": {"substrate": "LiO", "film": "SiGe", "fit": 1}, "method": "One abrupt interface between two stoichiometric slabs in vacuum, at 0 K, with the film strained to the substrate. Indices are on the axes of each space group's standard setting. Each crystal was relaxed beforehand in r²SCAN+rVV10 in VASP. The learned potential PET-MAD ranked its faces and endings, and with D3 chose the arrangement, and but for magnetic metals and some other magnets set the film's thinning and inner displacements and each slab's far face, which DFT holds as they are. r²SCAN+rVV10 in our DFT code (PAW, 480 eV, dipole correction) relaxed up to 6 Å on each side of the interface, and the same atoms of each slab alone, for up to three pairs of endings. The values are those of the pair with the highest work of separation less the cost of its two cuts, which is the potential's less what the bare slabs gain in DFT. Band edges are those of the unstrained bulk crystals in HSE06, plus any spin–orbit shift from r²SCAN in VASP, lined up by the atoms' potentials in each slab's middle, and followed to the interface along any field there.", "check_against_measurements": {"summary": "The valence offsets were compared with published measurements on 103 pairs, whatever face was measured, and the conduction offsets on 40, many of them derived from measured gaps. They were 0.91 and 0.93 eV off (root mean square). Half of the valence offsets were within 0.38 eV, but 19 missed by over 1 eV, and the worst by 3.9 eV. Sorted afterwards, those with a face that is said to be made neutral by a partly filled plane, or with a warning of a field, did no better than predicting no change, and those with a gap of over 6 eV were about 1.2 eV off. The work and the dipole are unchecked. About a fifth of the library was added after this comparison: most of its magnets, ordered alloys and semimetals, every crystal of over 24 atoms, and those with Pr, Nd or a noble gas.", "properties": {"valence offset": {"bar": "missed, with a mean error in a change of 0.92 eV, against a bar of 0.35 and 1.76 for predicting no change", "least_change_taken_as_resolved": "0.95 eV"}, "conduction offset": {"bar": "missed, with a mean error in a change of 0.70 eV, against a bar of 0.35 and 1.42 for predicting no change", "least_change_taken_as_resolved": "0.95 eV"}}}, "known_limit": "Our DFT code often warns that a k-mesh, which is shifted off Γ, lacks the crystal's symmetry. For 107 bulk crystals with that warning, the HSE06 gaps were within 0.1 eV of VASP's. Its effect on the slabs is untested.", "warnings": ["Nothing tests how far the two crystals would react in time, or whether this interface could be grown. Other faces, endings or oxygen contents can give very different values."], "caution": "Some of these results are doubtful; see the notes after them.", "substrate": {"formula": "LiO", "space_group": "P6_3/mmc", "lattice_lengths_A": [3.1, 3.1, 7.562], "face": "(11-20)", "cells_in_the_ending": 1, "outer_planes_before_relaxing": "Li₄O₄, Li₄O₄ at 1.6 Å", "on_the_relaxed_bare_face": "each element's outermost atom lies at a depth of 0.0 Å for Li and 0.1 Å for O", "hse06_gap_eV": 4.36, "r2scan_rvv10_gap_without_spin_orbit_coupling_eV": 2.72, "spin_orbit_coupling_included": false, "bare_ionisation_energy_eV": 6.09, "bare_electron_affinity_eV": 1.73}, "film": {"formula": "SiGe", "space_group": "F-43m", "lattice_lengths_A": [5.53, 5.53, 5.53], "face": "(110)", "cells_in_the_ending": 1, "outer_planes_before_relaxing": "SiGe, SiGe at 2.0 Å", "on_the_relaxed_bare_face": "each element's outermost atom lies at a depth of 0.0 Å for Ge and 0.8 Å for Si", "note": "The lattice lengths are the unstrained crystal's, and the bare levels the strained film's.", "hse06_gap_eV": 1.01, "r2scan_rvv10_gap_without_spin_orbit_coupling_eV": 0.72, "spin_orbit_coupling_included": true, "bare_ionisation_energy_eV": 5.14, "bare_electron_affinity_eV": 4.14}, "fit": "2 cells of SiGe(110) on 1 of LiO(11-20), with [001] along [1-100], in 40.6 Å² and 140 atoms; the film is strained by −2.9% and −3.3% in the plane and +2.1% along its normal", "values": {"valence_offset_eV": 3.42, "conduction_offset_eV": 0.06, "work_of_separation_J_per_m2": 3.17, "shortest_distance_across_A": 1.66, "interface_dipole_eV": 2.47, "alignment": "between types I and II, as the two conduction edges are nearly level"}, "standard_errors": {}, "definitions": {"valence_offset_eV": "The film's valence edge less the substrate's.", "conduction_offset_eV": "The film's conduction edge less the substrate's.", "work_of_separation_J_per_m2": "The energy to part the interface into two relaxed slabs, with the film still strained.", "shortest_distance_across_A": "The shortest distance between an atom of the substrate and one of the film.", "interface_dipole_eV": "How far joining raises the film's levels against the substrate's, from where a common vacuum level puts them."}, "search": ["the learned potential PET-MAD, with D3's dispersion, relaxed 32 placings, and has a work of separation of 3.33 J/m² for this one", "LiO ends, before relaxing and in one cell of its face, in Li₄O₄, Li₄O₄ at 1.6 Å", "SiGe ends, before relaxing and in one cell of its face, in SiGe, SiGe at 2.0 Å", "the far face of SiGe, away from the interface, is capped with hydrogen, which the count of atoms includes"], "other_endings": [], "bonding": "shortest distance across 1.66 Å (Si–O, the film's atom first); contacts within 1.17 times their covalent radii and 0.7 Å of both atoms' shortest: Si–O 4.9 per nm² at 1.66 Å, Ge–O 2.5 per nm² at 1.95 Å, Ge–Li 7.4 per nm² at 2.43–2.82 Å", "structure": {"cell_A": [[5.37, 0.0, 0.0], [0.0, 7.562, 0.0], [0.0, 0.0, 53.76]], "symbols": "Li Li Li Li O O O O Li Li Li Li O O O O Li Li Li Li O O O O Li Li Li Li O O O O Li Li Li Li O O O O Li Li Li Li O O O O Li Li Li Li O O O O Li Li Li Li O O O O Li Li Li Li O O O O Li Li Li Li O O O O Li Li Li Li O O O O Ge Si Ge Si Ge Si Ge Si Ge Si Ge Si Ge Si Ge Si Ge Si Ge Si Ge Si Ge Si H H Ge Si Ge Si Ge Si Ge Si Ge Si Ge Si Ge Si Ge Si Ge Si Ge Si Ge Si Ge Si H H", "substrate_atoms": 88, "positions_from_the_learned_potential_A": [[5.37, 0.0, 6.75], [0.0, 3.78, 6.76], [3.24, 1.89, 6.54], [2.14, 5.67, 6.55], [3.8, 4.91, 6.59], [1.58, 2.65, 6.59], [1.58, 1.13, 6.6], [3.8, 6.43, 6.59], [2.68, 0.0, 8.06], [2.69, 3.78, 8.06], [0.82, 1.89, 8.13], [4.56, 5.67, 8.13], [1.01, 4.91, 8.03], [4.37, 2.65, 8.03], [4.36, 1.13, 8.03], [1.01, 6.43, 8.03], [5.37, 0.0, 9.7], [5.37, 3.78, 9.7], [3.54, 1.89, 9.63], [1.83, 5.67, 9.63], [3.62, 4.91, 9.65], [1.76, 2.66, 9.65], [1.76, 1.13, 9.65], [3.62, 6.44, 9.65], [2.69, 0.0, 11.18], [2.69, 3.78, 11.18], [0.9, 1.89, 11.18], [4.48, 5.67, 11.18], [0.9, 4.9, 11.18], [4.48, 2.66, 11.18], [4.48, 1.12, 11.18], [0.9, 6.44, 11.18], [5.37, 0.0, 12.73], [5.37, 3.78, 12.73], [3.58, 1.89, 12.73], [1.79, 5.67, 12.73], [3.58, 4.9, 12.73], [1.79, 2.66, 12.73], [1.79, 1.12, 12.73], [3.58, 6.44, 12.73], [2.69, 0.0, 14.28], [2.69, 3.78, 14.28], [0.9, 1.89, 14.28], [4.48, 5.67, 14.28], [0.9, 4.9, 14.28], [4.48, 2.66, 14.28], [4.48, 1.12, 14.28], [0.9, 6.44, 14.28], [5.37, 0.0, 15.83], [5.37, 3.78, 15.83], [3.58, 1.89, 15.83], [1.79, 5.67, 15.83], [3.58, 4.9, 15.83], [1.79, 2.66, 15.83], [1.79, 1.12, 15.83], [3.58, 6.44, 15.83], [2.69, 0.0, 17.38], [2.69, 3.78, 17.38], [0.9, 1.89, 17.38], [4.48, 5.67, 17.38], [0.9, 4.9, 17.38], [4.48, 2.66, 17.38], [4.48, 1.12, 17.38], [0.9, 6.44, 17.38], [0.04, 7.56, 18.83], [0.04, 3.79, 18.83], [3.55, 1.9, 18.96], [1.82, 5.67, 18.85], [3.59, 4.9, 18.89], [1.75, 2.66, 19.03], [1.75, 1.12, 19.03], [3.59, 6.45, 18.88], [2.72, 7.35, 20.51], [2.74, 4.03, 20.56], [0.74, 1.9, 20.46], [4.68, 5.68, 20.17], [0.97, 4.92, 20.39], [4.38, 2.67, 20.61], [4.38, 1.13, 20.61], [0.96, 6.44, 20.38], [5.36, 7.54, 22.06], [0.01, 3.82, 22.06], [3.03, 1.89, 21.89], [1.72, 5.7, 22.06], [4.75, 5.68, 22.67], [1.85, 3.48, 22.5], [1.84, 0.3, 22.51], [3.66, 5.68, 21.63], [1.21, 0.0, 46.01], [5.21, 1.89, 46.02], [3.92, 5.67, 44.02], [2.52, 0.0, 44.03], [1.23, 7.56, 42.03], [5.21, 5.67, 42.03], [3.91, 5.67, 40.04], [2.53, 7.56, 40.04], [1.23, 7.56, 38.04], [5.21, 5.67, 38.04], [3.91, 5.67, 36.04], [2.53, 7.56, 36.04], [1.23, 7.56, 34.05], [5.21, 5.67, 34.05], [3.91, 5.67, 32.05], [2.53, 7.56, 32.05], [1.23, 7.56, 30.05], [5.21, 5.67, 30.05], [3.93, 5.67, 28.05], [2.51, 7.55, 28.03], [1.23, 0.04, 26.02], [5.23, 5.67, 26.05], [3.68, 5.67, 24.25], [2.55, 0.22, 23.99], [2.16, 0.01, 47.22], [4.28, 1.9, 47.18], [1.21, 3.78, 46.01], [5.21, 5.68, 46.02], [3.92, 1.89, 44.02], [2.52, 3.78, 44.03], [1.23, 3.78, 42.03], [5.21, 1.89, 42.03], [3.91, 1.89, 40.04], [2.53, 3.78, 40.04], [1.23, 3.78, 38.04], [5.21, 1.89, 38.04], [3.91, 1.89, 36.04], [2.53, 3.78, 36.04], [1.23, 3.78, 34.05], [5.21, 1.89, 34.05], [3.91, 1.89, 32.05], [2.53, 3.78, 32.05], [1.23, 3.78, 30.05], [5.21, 1.89, 30.05], [3.87, 1.89, 28.1], [2.51, 3.8, 28.03], [1.24, 3.75, 26.01], [5.19, 1.89, 26.15], [4.23, 1.89, 24.06], [2.56, 3.57, 23.98], [2.16, 3.79, 47.22], [4.28, 5.68, 47.18]], "relaxed_positions_A": [[5.37, 0.0, 6.75], [0.0, 3.78, 6.76], [3.24, 1.89, 6.54], [2.14, 5.67, 6.55], [3.8, 4.91, 6.59], [1.58, 2.65, 6.59], [1.58, 1.13, 6.6], [3.8, 6.43, 6.59], [2.68, 0.0, 8.06], [2.69, 3.78, 8.06], [0.82, 1.89, 8.13], [4.56, 5.67, 8.13], [1.01, 4.91, 8.03], [4.37, 2.65, 8.03], [4.36, 1.13, 8.03], [1.01, 6.43, 8.03], [5.37, 0.0, 9.7], [5.37, 3.78, 9.7], [3.54, 1.89, 9.63], [1.83, 5.67, 9.63], [3.62, 4.91, 9.65], [1.76, 2.66, 9.65], [1.76, 1.13, 9.65], [3.62, 6.44, 9.65], [2.69, 0.0, 11.18], [2.69, 3.78, 11.18], [0.9, 1.89, 11.18], [4.48, 5.67, 11.18], [0.9, 4.9, 11.18], [4.48, 2.66, 11.18], [4.48, 1.12, 11.18], [0.9, 6.44, 11.18], [5.37, 0.0, 12.73], [5.37, 3.78, 12.73], [3.58, 1.89, 12.73], [1.79, 5.67, 12.73], [3.58, 4.9, 12.73], [1.79, 2.66, 12.73], [1.79, 1.12, 12.73], [3.58, 6.44, 12.73], [2.69, 0.0, 14.28], [2.69, 3.78, 14.28], [0.9, 1.89, 14.28], [4.48, 5.67, 14.28], [0.9, 4.9, 14.28], [4.48, 2.66, 14.28], [4.48, 1.12, 14.28], [0.9, 6.44, 14.28], [5.37, 0.0, 15.83], [5.37, 3.78, 15.83], [3.58, 1.89, 15.83], [1.79, 5.67, 15.83], [3.58, 4.9, 15.83], [1.79, 2.66, 15.83], [1.79, 1.12, 15.83], [3.58, 6.44, 15.83], [2.69, 0.0, 17.38], [2.69, 3.78, 17.38], [0.9, 1.89, 17.38], [4.48, 5.67, 17.38], [0.9, 4.9, 17.38], [4.48, 2.66, 17.38], [4.48, 1.12, 17.38], [0.9, 6.44, 17.38], [0.04, 7.58, 18.91], [0.04, 3.77, 18.92], [3.54, 1.89, 19.0], [1.84, 5.67, 18.86], [3.6, 4.9, 18.87], [1.74, 2.66, 19.04], [1.74, 1.13, 19.04], [3.6, 6.44, 18.87], [2.74, 7.31, 20.63], [2.74, 4.04, 20.65], [0.79, 1.89, 20.59], [4.68, 5.67, 20.2], [0.98, 4.91, 20.36], [4.39, 2.66, 20.61], [4.38, 1.13, 20.61], [0.98, 6.43, 20.36], [5.3, 7.6, 22.22], [-0.06, 3.76, 22.21], [3.03, 1.89, 21.93], [1.63, 5.7, 22.1], [4.71, 5.68, 22.65], [1.82, 3.45, 22.48], [1.82, 0.32, 22.48], [3.62, 5.68, 21.62], [1.18, 0.01, 45.99], [5.17, 1.9, 46.0], [3.88, 5.68, 44.0], [2.48, 0.0, 44.01], [1.19, 7.57, 42.01], [5.17, 5.68, 42.01], [3.88, 5.67, 40.02], [2.49, 7.56, 40.02], [1.19, 7.56, 38.02], [5.17, 5.67, 38.02], [3.88, 5.67, 36.03], [2.49, 7.56, 36.03], [1.19, 7.56, 34.03], [5.17, 5.67, 34.03], [3.88, 5.67, 32.03], [2.49, 7.56, 32.03], [1.19, 7.56, 30.04], [5.17, 5.67, 30.04], [3.9, 5.67, 28.04], [2.48, 7.54, 28.02], [1.2, 0.04, 26.0], [5.2, 5.67, 26.05], [3.61, 5.67, 24.26], [2.53, 0.23, 23.98], [2.12, 0.01, 47.2], [4.24, 1.9, 47.16], [1.18, 3.79, 45.99], [5.17, 5.68, 46.0], [3.88, 1.9, 44.0], [2.48, 3.79, 44.01], [1.19, 3.78, 42.01], [5.17, 1.89, 42.01], [3.88, 1.89, 40.02], [2.49, 3.78, 40.02], [1.19, 3.78, 38.02], [5.17, 1.89, 38.02], [3.88, 1.89, 36.03], [2.49, 3.78, 36.03], [1.19, 3.78, 34.03], [5.17, 1.89, 34.03], [3.88, 1.89, 32.03], [2.49, 3.78, 32.03], [1.19, 3.78, 30.04], [5.17, 1.89, 30.04], [3.83, 1.89, 28.09], [2.48, 3.8, 28.02], [1.21, 3.75, 26.0], [5.16, 1.89, 26.17], [4.24, 1.89, 24.04], [2.53, 3.55, 23.98], [2.12, 3.79, 47.2], [4.24, 5.68, 47.16]], "largest_force_eV_per_A": 0.05}, "notes_on_the_results": {"warnings": ["Alone, the slab of SiGe has states deep in its gap, as a face that isn't fully reconstructed does. Its bare levels, the dipole and the work may therefore be far from a real surface's, and so may the line-up where the crystals hardly bond.", "The joined cell has rearranged, moving an atom of O in LiO by 1.5 Å, and another search could end elsewhere.", "The crystals have begun to react or mix, and the values include that. These atoms have lost at least half of their shortest bonds to their own crystal, and are bonded to the other: 2 O of LiO (from O to Si)."]}, "run_times": ["structure search with the learned potential PET-MAD and D3 (140 atoms): 216 s on 16 vCPUs (Intel Xeon).", "r²SCAN+rVV10 potentials and edges of a bulk crystal in our DFT code, 2 runs (2 to 8 atoms): 3 to 4 s each on 16 vCPUs (AMD EPYC).", "HSE06 band edges of a bulk crystal in our DFT code, 2 runs (2 to 8 atoms): 3 to 4 s each on 16 vCPUs (AMD EPYC).", "r²SCAN+rVV10 relaxation of a slab in our DFT code, 3 runs (52 to 140 atoms): 32 to 385 s each on 16 vCPUs (AMD EPYC).", "r²SCAN+rVV10 single point of a slab in our DFT code, 3 runs (52 to 140 atoms): 27 to 179 s each on 16 vCPUs (AMD EPYC, Intel Xeon)."]}